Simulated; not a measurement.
{"property": "segregation of a dopant, solute or vacancy to a planar fault", "host": "Cu", "host_structure": "fcc", "fault": "coherent twin boundary on (1 1 1)", "guest": "a vacancy of Cu", "series": ["Guests on sites of Cu at the coherent twin boundary on (1 1 1) in fcc Cu"], "definition": "A segregation energy is that of the cell with the guest at a site, less that with it at the reference, 8.3 Å from the fault's middle. A negative one means that the fault binds the guest.", "method": "r²SCAN, with plane waves and PAW, in a fixed periodic cell of 192 sites, in which the faults lie 17 Å apart and the guest 8.8 Å from its images. The learned potential PET-MAD, which knows no charge, relaxed 15 starts, with the guest or its neighbours pushed off each site. r²SCAN relaxed every atom, from each ideal site, keeping each start's symmetry. The plane waves faded out smoothly about a cutoff of 450 eV, with Gaussian smearing of 0.2 eV, and energies are taken to zero width. It was relaxed on 4×4×1 k-points, and its energy is on 7×7×2. The DFT code's search for lower electronic states ran on each final structure, on the coarser mesh, and included magnetic ones. PBEsol and RPBE repeated the main sites as single points on r²SCAN's structures, at 360 and 360 eV. The structures were scaled by 0.997 for PBEsol and 1.027 for RPBE, which brings the pure host to that functional's own volume. There is no spin–orbit coupling, and no vibration or temperature. Neighbours are listed out to 3.08 Å, or to 1.22 times the nearest one's distance if that is more.", "known_errors": "These segregation energies haven't been checked against measurements. Wider or longer cells, or denser k-meshes, moved the energies of ten substitutional solutes in nonmagnetic elemental metals by 0.005 eV (5%) on average, and at most by 0.02. Larger cells weren't tried in compounds. A search with three times the starts and no symmetry changed one of 13 cases drawn at random, none of them an interstitial, by over 0.01 eV. That was Ni in TiN, by 0.06, which can leave its site in several directions. A metal's expansion is an estimate, corrected by the finer mesh's stress and a guessed stiffness, and can differ by 0.05 Å from its relaxed structure's.", "segregation_energy_on_the_site_nearest_the_fault's_middle_eV": {"r2SCAN": 0.003, "PBEsol": 0.006, "RPBE": 0.001}, "agreement": "Every method is within 0.01 of zero.", "sites": [{"height_ang": 0.0, "segregation_energy_eV": {"r2SCAN": 0.003, "PBEsol": 0.006, "RPBE": 0.001}, "r2SCAN": {"without_the_guest": {"stacking": "hexagonal", "neighbours_ang": "12 Cu at 2.530", "bader_charge_e": 0.0}, "neighbours_ang": "6 Cu at 2.496, 6 Cu at 2.506", "segregation_on_the_coarser_mesh_eV": -0.007}}, {"height_ang": -2.07, "segregation_energy_eV": {"r2SCAN": 0.004, "PBEsol": 0.007, "RPBE": 0.002}, "r2SCAN": {"without_the_guest": {"stacking": "cubic", "neighbours_ang": "9 Cu at 2.528, 3 Cu at 2.532", "bader_charge_e": 0.0}, "neighbours_ang": "3 Cu at 2.493, 9 Cu at 2.503", "segregation_on_the_coarser_mesh_eV": -0.004}}, {"height_ang": -4.13, "segregation_energy_eV": {"r2SCAN": 0.012}, "r2SCAN": {"without_the_guest": {"stacking": "cubic", "neighbours_ang": "12 Cu at 2.528", "bader_charge_e": 0.0}, "neighbours_ang": "6 Cu at 2.494, 6 Cu at 2.504", "segregation_on_the_coarser_mesh_eV": 0.004}}, {"height_ang": -6.2, "segregation_energy_eV": {"r2SCAN": 0.005}, "r2SCAN": {"without_the_guest": {"stacking": "cubic", "neighbours_ang": "12 Cu at 2.528", "bader_charge_e": 0.0}, "neighbours_ang": "6 Cu at 2.494, 6 Cu at 2.505", "segregation_on_the_coarser_mesh_eV": 0.003}}, {"height_ang": -8.26, "role": "the reference", "stands_at_eV": 0.0, "r2SCAN": {"without_the_guest": {"stacking": "cubic", "neighbours_ang": "12 Cu at 2.528", "bader_charge_e": 0.0}, "neighbours_ang": "6 Cu at 2.494, 6 Cu at 2.505"}}], "relaxation_volume_at_the_reference_from_the_cell's_pressure_r2SCAN_ang3": -3.8, "clean_fault_r2SCAN": {"energy_mJ_per_m2": 24.3, "expansion_along_the_normal_ang": 0.01, "volume_for_each_site_ang3": 11.43}, "perfect_crystal_r2SCAN": {"space_group": "Fm-3m (225)", "unstrained_cell_to_which_the_indices_refer": {"a_ang": 3.576, "b_ang": 3.576, "c_ang": 3.576, "alpha": 90.0, "beta": 90.0, "gamma": 90.0}, "bulk_modulus_at_fixed_shape_and_sites_GPa": 162}, "structures_r2SCAN": {"about": "The atoms are those nearest the guest, in Å from it, with z along the fault's normal.", "cell_ang": [[7.585, -4.379, 0.0], [0.0, 8.759, 0.0], [0.0, 0.0, 33.043]], "at_a_height_of_0.0_ang": ["Cu -1.249 0.721 -2.037", "Cu -1.249 0.721 2.037", "Cu 0.000 -1.443 -2.037", "Cu 0.000 -1.443 2.037", "Cu 1.249 0.721 -2.037", "Cu 1.249 0.721 2.037", "Cu 1.252 2.171 0.000", "Cu 2.506 -0.001 0.000", "Cu -1.254 -2.170 0.000", "Cu 1.254 -2.170 0.000", "Cu -2.506 -0.001 0.000", "Cu -1.252 2.171 0.000", "Cu -2.525 -1.458 -2.059", "Cu -2.525 -1.458 2.059", "Cu 2.525 -1.458 -2.059", "Cu 2.525 -1.458 2.059", "Cu 0.000 2.916 -2.059", "Cu 0.000 2.916 2.059", "Cu -1.264 -0.730 -4.112", "Cu -1.264 -0.730 4.112", "Cu 0.000 1.459 -4.112", "Cu 0.000 1.459 4.112", "Cu 1.264 -0.730 -4.112", "Cu 1.264 -0.730 4.112", "Cu 3.785 0.726 -2.062", "Cu 3.785 0.726 2.062", "Cu -2.521 2.915 -2.062", "Cu -2.521 2.915 2.062", "Cu -1.264 -3.641 -2.062", "Cu -1.264 -3.641 2.062"], "at_the_reference": ["Cu 1.249 0.721 -2.034", "Cu -1.249 -0.721 2.034", "Cu 1.249 -0.721 2.034", "Cu 0.000 -1.442 -2.034", "Cu 0.000 1.442 2.034", "Cu -1.249 0.721 -2.034", "Cu 1.252 2.169 0.000", "Cu 2.505 0.000 0.000", "Cu -1.252 -2.169 0.000", "Cu 1.252 -2.169 0.000", "Cu -2.505 0.000 0.000", "Cu -1.252 2.169 0.000", "Cu 2.525 1.458 2.053", "Cu -2.525 -1.458 -2.053", "Cu 0.000 -2.916 2.053", "Cu 2.525 -1.458 -2.053", "Cu -2.525 1.458 2.053", "Cu 0.000 2.916 -2.053", "Cu 1.264 0.730 4.108", "Cu -1.264 -0.730 -4.108", "Cu 0.000 -1.460 4.108", "Cu 1.264 -0.730 -4.108", "Cu -1.264 0.730 4.108", "Cu 0.000 1.460 -4.108", "Cu -3.785 -0.725 2.057", "Cu 2.521 2.915 -2.057", "Cu -2.521 -2.915 2.057", "Cu 3.785 0.725 -2.057", "Cu -1.264 -3.640 -2.057", "Cu 2.521 -2.915 2.057"]}, "run_times": ["r²SCAN relaxation of the perfect crystal, in the DFT code (1 atoms): 12 s on 8 vCPUs (AMD EPYC).", "r²SCAN relaxation of a fault, with single points of it and of the perfect crystal, in the DFT code, in which at least one calculation stopped for want of memory (16 atoms): 551 s on 16 vCPUs (AMD EPYC).", "a search of a guest's sites and forms on the learned potential PET-MAD (192 atoms): 51 s on 16 vCPUs (AMD EPYC).", "r²SCAN runs of the wide cell without a guest, in the DFT code, 2 runs (192 atoms): 63 to 359 s each on 16 vCPUs (AMD EPYC).", "r²SCAN relaxation and single point of a guest at one site, in the DFT code, 5 runs (191 atoms): 1,211 to 2,178 s each on 16 vCPUs (AMD EPYC).", "PBEsol search for the perfect crystal's volume, in the DFT code (1 atoms): 4 s on 8 vCPUs (AMD EPYC).", "PBEsol single points on r²SCAN's structures, in the DFT code, 3 runs (191 atoms): 495 to 593 s each on 16 vCPUs (AMD EPYC).", "RPBE search for the perfect crystal's volume, in the DFT code (1 atoms): 6 s on 8 vCPUs (AMD EPYC).", "RPBE single points on r²SCAN's structures, in the DFT code, 3 runs (191 atoms): 409 to 490 s each on 16 vCPUs (AMD EPYC)."]}